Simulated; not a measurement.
{"formula": "Sc2Pd6Ga", "space_group": "R-3m", "property": "orbital make-up of the electronic states", "method": {"name": "r²SCAN, with Löwdin's projections of the states", "program": "our DFT code", "known_error": "In our tests on 61 crystals, our DFT code and VASP agreed within 0.05 eV on a centre and 1 point on a share nine times in ten, but another choice of orbitals often changes a share by 10 to 60% of itself, and typically moves a centre by 0.1 eV, or by 0.3 for an early metal's d and 0.7 for a metal's p."}, "notes": ["Our DFT code projects the states on free atoms' orbitals, made orthogonal by Löwdin's method, and our own script averages over energy, so counts and shares are approximate.", "A shell's centre is the mean energy of the middle 80% of its filled states, over all its element's atoms, and its marks are the means around their 10% and 90% points. Its count includes its share of the bonds, so a formally empty shell has one too.", "Energies are from the Fermi level, and states are counted down to −12 eV, or −17 for Sc 3d, Ga 4s and Ga 4p. A shell may have gaps between its marks, so its centre is a mean and needn't be a level. Weight in a distant band can pull a mark far out, and the centre too.", "Densities of states are of both spins, and are converged to about 5%, except beside narrow peaks and in dips. Those at the Fermi level are averaged over about 0.1 eV, so beside a steep edge they take in its tail.", "The rest of the states lies in shells that aren't named, such as most elements' outer s, or in no orbital, as between the atoms. Most metals' empty p shells aren't projected on, so their neighbours' counts and shares take in part of that weight.", "The d shell of Sc is wide enough to take in part of the neighbours' states, so its weight in the filled states and at the Fermi level can be too high."], "values": {"filled_shells": {"Sc 3d": {"electrons_per_atom": 1.6, "centre_eV": -2.52, "lower_mark_eV": -4.7, "upper_mark_eV": -0.4}, "Pd 4d": {"electrons_per_atom": 9.3, "centre_eV": -3.17, "lower_mark_eV": -4.8, "upper_mark_eV": -1.5}, "Ga 4s": {"electrons_per_atom": 1.2, "centre_eV": -7.42, "lower_mark_eV": -8.6, "upper_mark_eV": -2.3}, "Ga 4p": {"electrons_per_atom": 2.3, "centre_eV": -3.66, "lower_mark_eV": -5.6, "upper_mark_eV": -0.8}}, "states_at_the_fermi_level_per_eV_per_atom": 0.31, "mean_states_per_eV_per_atom_in_ranges_from_the_fermi_level": {"−1.5 to 0 eV": 0.58, "−0.3 to 0 eV": 0.32, "0 to 0.3 eV": 0.33, "0 to 1.5 eV": 0.66}, "shares_at_the_fermi_level_percent": {"Sc 3d": 33, "Pd 4d": 24, "Ga 4p": 8, "Ga 4s": 2, "the rest": 32}, "states_at_the_fermi_level_per_eV_per_atom_of_its_element": {"Sc 3d": 0.46, "Pd 4d": 0.12, "Ga 4s": 0.06, "Ga 4p": 0.24}}, "structure": {"cell": {"a": 5.528, "c": 17.157}, "sites": [["Sc", "6c", 0, 0, 0.2767], ["Pd", "18h", 0.1627, 0.8373, 0.5649], ["Ga", "3a", 0, 0, 0]], "relaxed_in": "r²SCAN", "starting_structure": "a guess, made by putting other elements into a known structure and scaling its cell"}, "ground_state": {"method": "r²SCAN", "program": "our DFT code", "energy_above_hull_meV_per_atom": 134, "magnetic_order": "none"}, "notes_on_the_results": {"notes": ["Within 1.5 eV of the Fermi level the density of states, per eV and atom and averaged over about 0.1 eV, is highest (1.75) at the upper end of that range. Within 1.5 eV of the Fermi level it is lowest (0.30) at −0.05 eV."]}, "run_times": {"this_property": ["Our DFT code, r²SCAN single point with density of states (9 atoms, 8×8×8 k-mesh, 14×14×14 k-mesh for the density of states): 14 s on 16 vCPUs (AMD EPYC)."]}}